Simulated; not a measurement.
{"series": "Adsorption of the C2 hydrocarbons on bare α-Al₂O₃(0001)", "what_changes": "the order of the C–C bond", "about": "These values are gathered from the members' own records, and the series may have further members that aren't given here. A pair of members is compared in the methods that have both. The methods disagree on it if two put it in opposite orders, each by more than any stated margin, and it's otherwise too close to tell if one is within that margin. Signs are counted likewise. A percentage is null where the mean size is within the margin. Agreement between methods doesn't show that they're right.", "quantities": [{"quantity": "adsorption energy, in eV", "methods_and_checks": ["Plane-wave PAW DFT, with one adsorbate in a periodic slab's cell. A learned potential proposed the poses, r²SCAN+rVV10 relaxed the best, and the other functionals took its lowest structure, which they relaxed again on metals and left as it was elsewhere, so another form may be lower in them. Each value is for the lowest structure found in which the adsorbate stays whole, counted from the clean slab and the free adsorbate, and is negative for binding. A member that reacted in every start, or in effect in its lowest structure, is missing. Reactions weren't searched for and no barrier was calculated, so a member with no remark on a lower product may be only metastable too. Members can also differ in their cell, as each one's coverage shows, and unlike surfaces in their slab's thickness and in how fully they're ended."], "members": [{"member": "C2H6", "note": "0.7 per nm²; C partly bonded to the surface's Al at 2.44 Å", "r²SCAN+rVV10": -0.52, "rev-vdW-DF2": -0.42, "RPBE-D3": -0.44, "HSE06-D3": -0.57, "ωB97M-V": -0.51}, {"member": "C2H4", "note": "0.7 per nm²; C partly bonded to the surface's Al at 2.39 Å", "r²SCAN+rVV10": -0.91, "rev-vdW-DF2": -0.79, "RPBE-D3": -0.76, "HSE06-D3": -0.94, "ωB97M-V": -0.89}, {"member": "C2H2", "note": "0.7 per nm²; C bonded to the surface's Al at 1.92 Å", "r²SCAN+rVV10": -1.08, "rev-vdW-DF2": -0.97, "RPBE-D3": -0.9, "HSE06-D3": -1.19, "ωB97M-V": -0.96}], "agreement": {"margin": 0.05, "all methods": {"on_each_member's_sign": {"agree": 3, "disagree": 0}, "on_each_pair's_order": {"agree": 3, "disagree": 0}}, "rev-vdW-DF2 against r²SCAN+rVV10": {"on_each_member's_sign": {"agree": 3, "disagree": 0}, "on_each_pair's_order": {"agree": 3, "disagree": 0}, "mean_difference": 0.11, "mean_absolute_difference_as_percent_of_the_mean_size": 13.1, "mean_absolute_difference_in_changes_between_members_as_percent_of_their_mean_size": 3.6}, "RPBE-D3 against r²SCAN+rVV10": {"on_each_member's_sign": {"agree": 3, "disagree": 0}, "on_each_pair's_order": {"agree": 3, "disagree": 0}, "mean_difference": 0.137, "mean_absolute_difference_as_percent_of_the_mean_size": 16.3, "mean_absolute_difference_in_changes_between_members_as_percent_of_their_mean_size": 17.9}, "HSE06-D3 against r²SCAN+rVV10": {"on_each_member's_sign": {"agree": 3, "disagree": 0}, "on_each_pair's_order": {"agree": 3, "disagree": 0}, "mean_difference": -0.0633, "mean_absolute_difference_as_percent_of_the_mean_size": 7.6, "mean_absolute_difference_in_changes_between_members_as_percent_of_their_mean_size": 14.3}, "ωB97M-V against r²SCAN+rVV10": {"on_each_member's_sign": {"agree": 3, "disagree": 0}, "on_each_pair's_order": {"agree": 3, "disagree": 0}, "mean_difference": 0.05, "mean_absolute_difference_as_percent_of_the_mean_size": 6.0, "mean_absolute_difference_in_changes_between_members_as_percent_of_their_mean_size": 19.6}}}]}